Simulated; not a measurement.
{"formula": "NaBa3AuO6", "space_group": "R-3c", "property": "elastic stiffness", "method": {"name": "r²SCAN, from the stresses under strains of about 1% with the atoms relaxed, at 0 K", "program": "dft", "known_error": "In our tests of r²SCAN on semiconductors and insulators without moments, the bulk modulus was typically 6% from the measured one (167 crystals), and the shear modulus 4%, mostly too high (57)."}, "notes": ["The constants are the independent ones, in Voigt's notation, with x along a and y in the plane of a and b.", "The first three moduli are a polycrystal's, as Hill's means of Reuss's and Voigt's bounds, and they give the sound speeds and the Debye temperature. The hydrostatic bulk modulus is a single crystal's, in the limit of zero pressure. The minimum conductivity is Cahill's estimate of what vibrations alone would carry in the same solid fully disordered, at high temperature, and isn't the crystal's.", "An elastically stable crystal can still have unstable vibrations.", "The values leave out spin–orbit coupling.", "The remaining notes are on the crystal's structure and ground state.", "In our tests on compounds of Rh, Ir, Pd, Pt or Au with oxygen or a halogen, the gap in r²SCAN was typically 30 to 50% narrower than HSE06's, which may itself be too wide."], "structure": {"cell": {"a": 10.167, "c": 11.956}, "sites": [["Na", "6a", 0, 0, 0.25], ["Ba", "18e", 0.3559, 0, 0.25], ["Au", "6b", 0, 0, 0], ["O", "36f", 0.0164, 0.169, 0.3988]], "relaxed_in": "r²SCAN", "starting_structure": "a guess, made by putting other elements into another crystal's structure, and relaxing or resizing it with learned potentials"}, "values": {"bulk_modulus_GPa": 90.6, "shear_modulus_GPa": 45.5, "young_modulus_GPa": 117, "poisson_ratio": 0.28, "elastically_stable": true, "elastic_constants_GPa": {"C11": 158, "C12": 70.6, "C13": 52.3, "C33": 151, "C44": 43.7, "C14": -1.9}, "density_g_per_cm3": 6.78, "hydrostatic_bulk_modulus_GPa": 90.4, "bulk_modulus_bounds_GPa": [90.4, 90.9], "shear_modulus_bounds_GPa": [45.3, 45.7], "universal_anisotropy_index": 0.05, "bulk_over_shear_modulus": 1.99, "young_moduli_along_x_y_z_GPa": [120, 120, 127], "linear_compressibilities_along_x_y_z_per_TPa": [3.4, 3.4, 4.27], "longitudinal_sound_speed_km_per_s": 4.73, "transverse_sound_speed_km_per_s": 2.59, "mean_sound_speed_km_per_s": 2.89, "debye_temperature_K": 340, "minimum_lattice_thermal_conductivity_W_per_m_K": 0.86}, "ground_state": {"method": "r²SCAN", "program": "dft", "energy_above_hull_meV_per_atom": 0, "magnetic_order": "none"}, "run_times": {"this_property": ["r²SCAN relaxation in a fixed cell for the elastic constants, 5 runs (22 atoms, 54 k-points): from 9 s (2 steps) to 35 s (4 steps) on 16 vCPUs (Intel Xeon), summing to 1.7 min."]}}